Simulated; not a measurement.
{"property": "local vibrational modes of a defect", "host": "4H-SiC", "formula": "SiC", "defect": "O on a site of C paired with Si on a site of C", "symbol": "O_C–Si_C", "charge": "0", "space_group_of_the_host": "P6_3mc", "series": ["Local modes of O on a site of C paired with another defect, in 4H-SiC", "Local modes of O_C–Si_C in 4H-SiC, by charge", "Local modes of O_C–Si_C(0) across hosts"], "method": "Every value is calculated by DFT, and not measured, in the plane-wave PAW program VASP 6.6.1, and is in the meta-GGA r²SCAN unless it's under another method's name. The cell has 96 sites, on the lattice of r²SCAN in our DFT code, with one mean-value k-point, a cutoff of 500 eV and the PAW files C_GW_new, O_GW_new and Si. Each run began with a rough one in PBEsol. The form and spin that it starts from were the lowest at this charge in HSE06, in a search of many sites, shapes and spins in our DFT code, on an earlier build, in which this charge is stable for some Fermi levels. That leaves out states whose carrier spreads into the host's bands. Such a search misses a lower form in about 4% of cases. r²SCAN relaxed that start, and moved the light atom (O#1) by ±0.02 Å along three axes. The other force constants began as the perfect supercell's in r²SCAN, with guessed springs for new bonds. Those that a local mode needs were then calculated, by further moves along it, until at least 95% of it lay along calculated moves. That analysis is by our own code. To compare methods, the screened hybrid HSE06 and the GGAs PBEsol and RPBE were each set to relax the defect in that cell, and to move one light atom there along its stiffest axis. As a check, r²SCAN did the same in a larger cell, of 160 sites. All keep that one lattice. Each method's own would change its values. There is no dispersion term, spin–orbit coupling, temperature or zero-point expansion of the lattice.", "lab_check": "For modes of heavier atoms, r²SCAN passed a check against 45 measured lines in semiconductors, with none in an oxide. It found no mode for one. Its harmonic values of the rest were 2.0% off on average and 9% at worst, and its changes between defects in one host were 8% off, with the right sign in 269 of the 270 that were over 3%. HSE06 was about 2% off, and PBEsol and RPBE 3 to 4% too low. Over both H and heavier atoms, 45 isotope shifts were 4.6% off. Most of the measured lines were read in abstracts, reviews and tables, and no mode in a gap of the host's bands was among them.", "known_error": "In 95 defects in oxides, nitrides and other crystals with wide gaps, a cell of about twice this size changed local modes by 0.5% on average and 2.6% at most, but for one that relaxed otherwise. A 2×2×2 k-mesh changed those of about 120 defects by 0.2% on average and 3% at most. Harder PAW files at 950 eV changed 115 defects' modes by 0.5% on average and 7% at most. Moving every atom changed three defects' by at most 0.2%. A mode near a band's edge can count as local in one cell and not in another, and one can be missed if it's weakly localised, above all in a gap, or if it lies mostly on a displaced neighbour. Under 1,000 cm⁻¹ HSE06's values, which come from its forces, are now and then rough. ", "definitions": "A local mode here lies outside the perfect crystal's phonon bands (over 1% above their top, or in a gap and 2.5% clear of them), and has at least 30% of its kinetic energy on the light atoms and their neighbours. The defect's other atoms may have modes of their own, which are given apart, and only where they were calculated and lie over 2% above the bands. The point group is that of the atoms within about 3 Å of the defect, to 0.05 Å. Modes that it makes degenerate are given as one, at their mean, since the cell's shape and its k-points can split them, and can lower the point group too. Wavenumbers are harmonic unless they're called anharmonic, and are for each element's commonest isotope. Whether a mode shows in infrared absorption or Raman scattering isn't calculated. A light atom's force constants and own wavenumbers are with every other atom held, along its three principal axes, and aren't lines of a spectrum. Its quartiles are those of the wavenumbers among which its kinetic energy along that axis is shared once all atoms move. Inside the host's bands these are rough, since they rest mostly on the perfect crystal's force constants, and are no sharp lines. A small v is a vacancy.", "structure_in_r²SCAN": {"shape": "One O lies 0.75 Å from a 4-fold site of C, with 2 Si at 1.66 to 1.67 Å. One Si lies on a 4-fold site of C, with 4 Si at 2.17 to 2.21 Å. Those two atoms are 2.99 Å apart. Of the host's other atoms, these have drawn together: Si–Si from 3.08 to 2.49 Å.", "point_group": "C1", "atoms_Å": {"O#1": "0.000 0.000 0.000", "Si#2": "1.183 -0.626 0.990", "Si#3": "-0.385 0.271 -1.600", "Si#4": "0.854 2.828 0.472"}, "largest_force_left_eV/Å": 0.002}, "electrons_in_r²SCAN": {"net_spin_μB": 0, "least_gap_within_one_spin_at_the_k_point_eV": 2.48, "energies_of_other_net_spins_above_it_unrelaxed_eV": {"2 μB": 2.45}}, "top_of_the_host's_phonon_bands_in_r²SCAN": "956 cm⁻¹, from the force constants of a perfect cell of 160 sites. Those lack the long-range field of the longest longitudinal optical waves, which may lie higher, or in a gap. Without that field a gap among the optical bands can also close, and a mode in it then isn't listed.", "local_modes": "In r²SCAN none was found about O#1, whose motion is shared among the host's own modes, or only weakly localised.", "light_atoms_in_r²SCAN": [{"atom": "O#1", "neighbours_Å": {"Si#2": 1.665, "Si#3": 1.668}, "angle_between_them_°": 143, "principal_axes": [{"axis": "-0.50 0.29 -0.82", "force_constant_eV/Å²": 40.0, "own_wavenumber_cm⁻¹": 824, "quartiles_cm⁻¹": [790, 910, 950]}, {"axis": "-0.56 0.61 0.56", "force_constant_eV/Å²": 10.4, "own_wavenumber_cm⁻¹": 421, "quartiles_cm⁻¹": [330, 380, 450]}, {"axis": "0.66 0.74 -0.14", "force_constant_eV/Å²": 6.4, "own_wavenumber_cm⁻¹": 330, "quartiles_cm⁻¹": [250, 290, 360]}]}], "own_wavenumber_of_O#1_along_its_stiffest_axis": {"by_method_cm⁻¹": {"r²SCAN": 824, "HSE06": 828, "PBEsol": 786, "RPBE": 776, "r²SCAN in the larger cell": 813}, "methods'_range_as_%_of_their_mean": 6.4}, "bonds_by_method_Å": {"mean from O#1 to Si#2 and Si#3": {"r²SCAN": 1.666, "HSE06": 1.665, "PBEsol": 1.682, "RPBE": 1.687, "r²SCAN in the larger cell": 1.67}}, "host_crystal": {"primitive_cell_Å": ["3.0779 0.0000 0.0000", "-1.5390 2.6655 0.0000", "0.0000 0.0000 10.0772"], "supercell_matrices": {"96 sites": [[4, 2, 0], [-2, 2, 0], [1, 2, 1]]}}, "run_times": ["r²SCAN relaxation, force constants and local modes, in VASP, in the small cell (96 atoms): 1,089 s on 16 vCPUs (AMD EPYC).", "HSE06 relaxation and displacements, in VASP, in the small cell (96 atoms): 987 s on 32 vCPUs (Intel Xeon).", "PBEsol relaxation and displacements, in VASP, in the small cell (96 atoms): 246 s on 16 vCPUs (AMD EPYC).", "RPBE relaxation and displacements, in VASP, in the small cell (96 atoms): 304 s on 16 vCPUs (AMD EPYC).", "r²SCAN relaxation and displacements, in VASP, in the main cell (160 atoms): 1,329 s on 16 vCPUs (Intel Xeon).", "r²SCAN single point at another spin, in VASP, in the small cell (96 atoms): 94 s on 16 vCPUs (AMD EPYC)."]}